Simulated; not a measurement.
{"material": "Pm-3m SrZrO₃(100) on F-43m BN(100)", "family": "junctions of semiconductors and insulators", "design": {"substrate": "BN F-43m", "film": "SrZrO3 Pm-3m", "fit": 1}, "method": "One abrupt interface between two stoichiometric slabs in vacuum, at 0 K, with the film strained to the substrate. Indices are on the axes of each space group's standard setting. Each crystal was relaxed beforehand in r²SCAN+rVV10 in VASP. The learned potential PET-MAD ranked its faces and endings, and with D3 chose the arrangement, and but for magnetic metals and some other magnets set the film's thinning and inner displacements and each slab's far face, which DFT holds as they are. r²SCAN+rVV10 in our DFT code (PAW, 480 eV, dipole correction) relaxed up to 6 Å on each side of the interface, and the same atoms of each slab alone, for up to three pairs of endings. The values are those of the pair with the highest work of separation less the cost of its two cuts, which is the potential's less what the bare slabs gain in DFT. Band edges are those of the unstrained bulk crystals in HSE06, plus any spin–orbit shift from r²SCAN in VASP, lined up by the atoms' potentials in each slab's middle, and followed to the interface along any field there.", "check_against_measurements": {"summary": "The valence offsets were compared with published measurements on 103 pairs, whatever face was measured, and the conduction offsets on 40, many of them derived from measured gaps. They were 0.91 and 0.93 eV off (root mean square). Half of the valence offsets were within 0.38 eV, but 19 missed by over 1 eV, and the worst by 3.9 eV. Sorted afterwards, those with a face that is said to be made neutral by a partly filled plane, or with a warning of a field, did no better than predicting no change, and those with a gap of over 6 eV were about 1.2 eV off. The work and the dipole are unchecked. About a fifth of the library was added after this comparison: most of its magnets, ordered alloys and semimetals, every crystal of over 24 atoms, and those with Pr, Nd or a noble gas.", "properties": {"valence offset": {"bar": "missed, with a mean error in a change of 0.92 eV, against a bar of 0.35 and 1.76 for predicting no change", "least_change_taken_as_resolved": "0.95 eV"}, "conduction offset": {"bar": "missed, with a mean error in a change of 0.70 eV, against a bar of 0.35 and 1.42 for predicting no change", "least_change_taken_as_resolved": "0.95 eV"}}}, "known_limit": "Our DFT code often warns that a k-mesh, which is shifted off Γ, lacks the crystal's symmetry. For 107 bulk crystals with that warning, the HSE06 gaps were within 0.1 eV of VASP's. Its effect on the slabs is untested.", "warnings": ["Nothing tests how far the two crystals would react in time, or whether this interface could be grown. Other faces, endings or oxygen contents can give very different values."], "caution": "Some of these results are doubtful; see the notes after them.", "substrate": {"formula": "BN", "space_group": "F-43m", "lattice_lengths_A": [3.611, 3.611, 3.611], "face": "(100)", "cells_in_the_ending": 2, "outer_planes_before_relaxing": "B, N₂ at 0.9 Å, B₂ at 1.8 Å, N₂ at 2.7 Å", "on_the_relaxed_bare_face": "each element's outermost atom lies at a depth of 0.0 Å for B and 0.4 Å for N", "hse06_gap_eV": 5.79, "r2scan_rvv10_gap_without_spin_orbit_coupling_eV": 4.96, "spin_orbit_coupling_included": false, "bare_ionisation_energy_eV": 6.3, "bare_electron_affinity_eV": 0.51}, "film": {"formula": "SrZrO3", "space_group": "Pm-3m", "lattice_lengths_A": [4.14, 4.14, 4.14], "face": "(100)", "cells_in_the_ending": 1, "outer_planes_before_relaxing": "ZrO₂, SrO at 2.1 Å", "on_the_relaxed_bare_face": "each element's outermost atom lies at a depth of 0.0 Å for O, 0.1 Å for Zr and 2.0 Å for Sr", "note": "The lattice lengths are the unstrained crystal's, and the bare levels the strained film's.", "hse06_gap_eV": 4.85, "r2scan_rvv10_gap_without_spin_orbit_coupling_eV": 3.9, "spin_orbit_coupling_included": true, "bare_ionisation_energy_eV": 5.83, "bare_electron_affinity_eV": 0.98}, "fit": "4 cells of SrZrO₃(100) on 10 of BN(100), with [001] along [02-1], in 65.2 Å² and 260 atoms; the film is strained by −2.5% and −2.5% in the plane and +1.4% along its normal", "values": {"valence_offset_eV": -1.4, "conduction_offset_eV": -2.35, "work_of_separation_J_per_m2": 2.95, "shortest_distance_across_A": 1.39, "interface_dipole_eV": -1.88, "alignment": "staggered (type II), with the lower conduction edge in SrZrO₃ and the higher valence edge in BN"}, "standard_errors": {}, "definitions": {"valence_offset_eV": "The film's valence edge less the substrate's.", "conduction_offset_eV": "The film's conduction edge less the substrate's.", "work_of_separation_J_per_m2": "The energy to part the interface into two relaxed slabs, with the film still strained.", "shortest_distance_across_A": "The shortest distance between an atom of the substrate and one of the film.", "interface_dipole_eV": "How far joining raises the film's levels against the substrate's, from where a common vacuum level puts them."}, "search": ["the learned potential PET-MAD, with D3's dispersion, relaxed 32 placings of 4 pairs of endings, and has a work of separation of 3.12 J/m² for this one", "BN(100) is made neutral by a partly filled outer plane, and ends, before relaxing and in 2 cells of its face, in B, N₂ at 0.9 Å, B₂ at 1.8 Å, N₂ at 2.7 Å", "SrZrO₃ ends, before relaxing and in one cell of its face, in ZrO₂, SrO at 2.1 Å"], "other_endings": ["in the same DFT with SrZrO₃ ending in SrO, ZrO₂ at 2.1 Å, which ranks 0.79 J/m² behind: valence offset −2.91 eV, conduction offset −3.85 eV, dipole −4.30 eV and work of separation 2.16 J/m², with a bare ionisation energy of 4.91 eV for SrZrO₃ and O–B nearest across (its joined cell's furthest atom, of Sr, moved 1.14 Å)"], "bonding": "shortest distance across 1.39 Å (O–B, the film's atom first); contacts within 1.17 times their covalent radii and 0.7 Å of both atoms' shortest: O–B 7.7 per nm² at 1.39–1.42 Å, Zr–N 12.3 per nm² at 2.16–2.86 Å", "structure": {"cell_A": [[-2.553, 7.659, 0.0], [-7.659, -2.553, 0.0], [0.0, 0.0, 48.0]], "symbols": "B N N B B N N B B N N B B N N B B N N B B N N B B N N B B N N B B N N B B N N B B N N B B N N B B N N B B N N B B N N B B N N B B N N B B N N B B N N B B N N B B N N B B N N B B N N B B N N B B N N B B N N B B N N B B N N B B N N B B N N B B N N B B N N B B N N B B N N B B N N B B N N B B N N B B N N B B N N B B N N B Sr O Zr O O Sr O Zr O O Sr O Zr O O Sr O Zr O O Sr O Zr O O Sr O Zr O O Sr O Zr O O Sr O Zr O O Sr O Zr O O Sr O Zr O O Sr O Zr O O Sr O Zr O O Sr O Zr O O Sr O Zr O O Sr O Zr O O Sr O Zr O O Sr O Zr O O Sr O Zr O O Sr O Zr O O Sr O Zr O O", "substrate_atoms": 160, "positions_from_the_learned_potential_A": [[-5.11, 0.0, 7.04], [-5.11, 3.84, 7.42], [-5.11, 1.27, 7.43], [-6.38, 3.83, 8.33], [-6.38, 1.28, 8.33], [-6.37, 2.55, 9.24], [-3.84, 2.55, 9.24], [-5.11, 0.0, 10.15], [-5.11, 2.55, 10.15], [-5.11, 3.83, 11.04], [-5.11, 1.28, 11.04], [-6.38, 3.83, 11.94], [-6.38, 1.28, 11.94], [-6.38, 2.55, 12.84], [-3.83, 2.55, 12.84], [-5.11, -0.0, 13.74], [-5.11, 2.55, 13.74], [-5.11, 3.83, 14.65], [-5.11, 1.28, 14.65], [-3.83, 1.28, 15.55], [-6.38, 1.28, 15.55], [-6.38, 2.55, 16.45], [-3.83, 2.55, 16.45], [-5.11, 0.0, 17.35], [-5.11, 2.55, 17.37], [-5.09, 3.84, 18.28], [-5.14, 1.26, 18.27], [-3.85, 1.24, 19.12], [-6.44, 1.27, 19.21], [-6.33, 2.58, 20.16], [-3.85, 2.54, 20.04], [-5.06, 2.34, 20.75], [-7.66, 2.55, 7.04], [-5.11, -1.27, 7.42], [-7.66, 3.82, 7.43], [-6.38, -1.28, 8.33], [-8.93, 3.83, 8.33], [-8.92, 5.11, 9.24], [-6.4, 5.11, 9.24], [-7.66, 2.55, 10.15], [-7.66, 5.11, 10.15], [-5.11, -1.28, 11.04], [-7.66, 3.83, 11.04], [-6.38, -1.28, 11.94], [-8.94, 3.83, 11.94], [-8.94, 5.11, 12.84], [-6.38, 5.11, 12.84], [-7.66, 2.55, 13.74], [-7.66, 5.11, 13.74], [-5.11, -1.28, 14.65], [-7.66, 3.83, 14.65], [-6.38, 3.83, 15.55], [-8.94, 3.83, 15.55], [-8.94, 5.11, 16.45], [-6.38, 5.11, 16.45], [-7.65, 2.56, 17.35], [-7.65, 5.11, 17.35], [-5.11, -1.26, 18.24], [-7.61, 3.82, 18.25], [-6.34, 3.85, 19.21], [-8.88, 3.87, 19.12], [-8.84, 5.1, 19.99], [-6.36, 5.13, 20.12], [-7.65, 5.4, 20.7], [-0.0, 0.0, 7.04], [-7.66, 1.29, 7.42], [-7.66, -1.28, 7.43], [-1.28, 3.83, 8.33], [-1.28, 1.28, 8.33], [-1.26, 2.55, 9.24], [-6.4, -0.0, 9.24], [-10.21, 5.11, 10.15], [-7.66, 0.0, 10.15], [-7.66, 1.28, 11.04], [-7.66, -1.28, 11.04], [-1.28, 3.83, 11.94], [-1.28, 1.28, 11.94], [-1.28, 2.55, 12.84], [-6.38, -0.0, 12.84], [-0.0, 0.0, 13.74], [-7.66, -0.0, 13.74], [-7.66, 1.28, 14.65], [-7.66, -1.28, 14.65], [-6.38, -1.28, 15.55], [-1.28, 1.28, 15.55], [-1.28, 2.55, 16.45], [-6.38, 0.0, 16.45], [-10.21, 5.11, 17.34], [-7.66, -0.0, 17.35], [-7.67, 1.28, 18.27], [-7.68, -1.29, 18.23], [-6.41, -1.3, 19.15], [-1.33, 1.23, 19.09], [-1.37, 2.54, 20.02], [-6.54, -0.02, 20.1], [-7.85, -0.3, 20.7], [-2.56, 2.55, 7.04], [-2.55, 6.39, 7.42], [-2.55, 3.82, 7.43], [-3.83, 6.38, 8.33], [-3.83, 3.83, 8.33], [-3.82, 5.11, 9.24], [-8.95, 2.55, 9.24], [-2.55, 2.55, 10.15], [-2.55, 5.11, 10.15], [-2.55, 6.38, 11.04], [-2.55, 3.83, 11.04], [-3.83, 6.38, 11.94], [-3.83, 3.83, 11.94], [-3.83, 5.11, 12.84], [-8.94, 2.55, 12.84], [-2.55, 2.55, 13.74], [-2.55, 5.11, 13.74], [-2.55, 6.38, 14.65], [-2.55, 3.83, 14.65], [-1.28, 3.83, 15.55], [-3.83, 3.83, 15.55], [-3.83, 5.11, 16.45], [-8.94, 2.55, 16.45], [-2.56, 2.56, 17.34], [-2.55, 5.11, 17.35], [-2.53, 6.39, 18.23], [-2.55, 3.83, 18.25], [-1.28, 3.84, 19.16], [-3.79, 3.83, 19.17], [-3.7, 5.12, 20.08], [-8.88, 2.57, 20.05], [-2.42, 5.39, 20.73], [-5.11, 5.11, 7.04], [-2.55, 1.29, 7.42], [-5.11, 6.38, 7.43], [-3.83, 1.28, 8.33], [-3.83, -1.28, 8.33], [-3.82, -0.0, 9.24], [-1.29, -0.0, 9.24], [-5.11, 5.11, 10.15], [-2.55, 0.0, 10.15], [-2.55, 1.28, 11.04], [-5.11, 6.38, 11.04], [-3.83, 1.28, 11.94], [-3.83, -1.28, 11.94], [-3.83, -0.0, 12.84], [-1.28, -0.0, 12.84], [-5.11, 5.11, 13.74], [-2.55, -0.0, 13.74], [-2.55, 1.28, 14.65], [-5.11, 6.38, 14.65], [-3.83, 6.38, 15.55], [-6.38, 6.38, 15.55], [-3.83, 0.0, 16.45], [-1.28, 0.0, 16.45], [-5.1, 5.1, 17.35], [-2.56, -0.01, 17.34], [-2.58, 1.28, 18.21], [-5.1, 6.36, 18.23], [-3.8, 6.41, 19.13], [-3.82, -1.27, 19.15], [-3.82, 0.0, 20.02], [-1.35, 0.01, 19.97], [-2.57, -0.24, 20.67], [-5.29, 2.56, 40.69], [-4.03, 5.1, 40.96], [-4.02, 5.11, 38.9], [-5.94, 4.46, 38.84], [-3.4, 3.18, 38.84], [-5.29, 2.55, 36.7], [-4.02, 5.11, 36.75], [-4.02, 5.11, 34.67], [-5.93, 4.47, 34.67], [-3.38, 3.19, 34.67], [-5.29, 2.56, 32.57], [-4.02, 5.11, 32.57], [-4.02, 5.11, 30.47], [-5.93, 4.47, 30.47], [-3.38, 3.19, 30.47], [-5.29, 2.56, 28.37], [-4.02, 5.11, 28.37], [-4.06, 5.17, 26.32], [-5.84, 4.08, 26.15], [-3.04, 3.35, 26.28], [-5.08, 2.51, 24.37], [-4.1, 5.44, 24.19], [-4.52, 5.11, 22.09], [-6.0, 4.02, 22.72], [-3.13, 3.6, 22.51], [-4.01, -1.26, 40.69], [-2.75, 1.27, 40.96], [-2.74, 1.28, 38.9], [-4.66, 0.63, 38.84], [-2.13, -0.65, 38.84], [-4.01, -1.27, 36.7], [-2.74, 1.28, 36.75], [-2.74, 1.28, 34.67], [-4.65, 0.64, 34.67], [-2.1, -0.64, 34.67], [-4.02, -1.27, 32.57], [-2.74, 1.28, 32.57], [-2.74, 1.28, 30.47], [-4.65, 0.64, 30.47], [-2.1, -0.64, 30.47], [-4.02, -1.27, 28.37], [-2.74, 1.28, 28.37], [-2.7, 1.27, 26.26], [-4.78, 1.11, 26.38], [-2.63, -0.77, 26.35], [-6.58, 6.02, 24.38], [-2.62, 1.45, 24.09], [-2.6, 1.9, 21.85], [-4.82, 1.65, 21.97], [-2.55, -0.5, 22.05], [-1.46, 3.84, 40.69], [-7.86, 3.82, 40.96], [-7.85, 3.83, 38.9], [-2.11, 5.74, 38.84], [-7.23, 1.91, 38.84], [-1.46, 3.83, 36.7], [-7.85, 3.83, 36.75], [-7.85, 3.83, 34.67], [-2.1, 5.75, 34.67], [-7.21, 1.92, 34.67], [-1.46, 3.83, 32.57], [-7.85, 3.83, 32.57], [-7.85, 3.83, 30.47], [-2.1, 5.75, 30.47], [-7.21, 1.92, 30.47], [-1.46, 3.83, 28.37], [-7.85, 3.83, 28.37], [-7.92, 3.8, 26.28], [-2.3, 6.2, 26.36], [-7.64, 1.73, 26.27], [-1.6, 3.99, 24.38], [-8.23, 3.82, 24.16], [-7.78, 3.28, 22.0], [-2.35, 5.98, 21.98], [-7.45, 1.54, 22.7], [-0.18, 0.01, 40.69], [-6.58, -0.01, 40.96], [-6.57, 0.0, 38.9], [-0.83, 1.91, 38.84], [-5.96, -1.92, 38.84], [-0.19, 0.0, 36.7], [-6.57, 0.0, 36.75], [-6.57, 0.0, 34.67], [-0.82, 1.92, 34.67], [-5.93, -1.91, 34.67], [-0.19, 0.0, 32.57], [-6.57, 0.0, 32.57], [-6.57, 0.0, 30.47], [-0.82, 1.92, 30.47], [-5.93, -1.91, 30.47], [-0.19, 0.0, 28.37], [-6.57, 0.0, 28.37], [-6.52, -0.03, 26.33], [-0.64, 1.46, 26.2], [-5.47, -1.8, 26.42], [-0.28, -0.05, 23.99], [-6.03, -0.19, 24.24], [-6.03, 0.04, 22.26], [-7.98, -0.86, 21.98], [-7.76, 5.82, 22.03]], "relaxed_positions_A": [[-5.11, 0.0, 7.04], [-5.11, 3.84, 7.42], [-5.11, 1.27, 7.43], [-6.38, 3.83, 8.33], [-6.38, 1.28, 8.33], [-6.37, 2.55, 9.24], [-3.84, 2.55, 9.24], [-5.11, 0.0, 10.15], [-5.11, 2.55, 10.15], [-5.11, 3.83, 11.04], [-5.11, 1.28, 11.04], [-6.38, 3.83, 11.94], [-6.38, 1.28, 11.94], [-6.38, 2.55, 12.84], [-3.83, 2.55, 12.84], [-5.11, 0.0, 13.74], [-5.11, 2.55, 13.74], [-5.11, 3.83, 14.65], [-5.11, 1.28, 14.65], [-3.83, 1.28, 15.55], [-6.38, 1.28, 15.55], [-6.38, 2.55, 16.45], [-3.83, 2.55, 16.45], [-5.12, 0.01, 17.35], [-5.11, 2.56, 17.37], [-5.09, 3.85, 18.29], [-5.14, 1.27, 18.28], [-3.84, 1.24, 19.13], [-6.44, 1.26, 19.21], [-6.33, 2.58, 20.17], [-3.85, 2.54, 20.05], [-5.06, 2.33, 20.76], [-7.66, 2.55, 7.04], [-5.11, -1.27, 7.42], [-7.66, 3.82, 7.43], [-6.38, -1.28, 8.33], [-8.93, 3.83, 8.33], [-8.92, 5.11, 9.24], [-6.4, 5.11, 9.24], [-7.66, 2.55, 10.15], [-7.66, 5.11, 10.15], [-5.11, -1.28, 11.04], [-7.66, 3.83, 11.04], [-6.38, -1.28, 11.94], [-8.94, 3.83, 11.94], [-8.94, 5.11, 12.84], [-6.38, 5.11, 12.84], [-7.66, 2.55, 13.74], [-7.66, 5.11, 13.74], [-5.11, -1.28, 14.65], [-7.66, 3.83, 14.65], [-6.38, 3.83, 15.55], [-8.94, 3.83, 15.55], [-8.94, 5.11, 16.45], [-6.38, 5.11, 16.45], [-7.65, 2.55, 17.36], [-7.65, 5.11, 17.35], [-5.11, -1.25, 18.25], [-7.61, 3.82, 18.25], [-6.34, 3.85, 19.22], [-8.87, 3.87, 19.13], [-8.85, 5.11, 20.0], [-6.36, 5.12, 20.13], [-7.65, 5.43, 20.7], [-0.0, 0.0, 7.04], [-7.66, 1.29, 7.42], [-7.66, -1.28, 7.43], [-1.28, 3.83, 8.33], [-1.28, 1.28, 8.33], [-1.26, 2.55, 9.24], [-6.4, -0.0, 9.24], [-10.21, 5.11, 10.15], [-7.66, 0.0, 10.15], [-7.66, 1.28, 11.04], [-7.66, -1.28, 11.04], [-1.28, 3.83, 11.94], [-1.28, 1.28, 11.94], [-1.28, 2.55, 12.84], [-6.38, 0.0, 12.84], [0.0, 0.0, 13.74], [-7.66, 0.0, 13.74], [-7.66, 1.28, 14.65], [-7.66, -1.28, 14.65], [-6.38, -1.28, 15.55], [-1.28, 1.28, 15.55], [-1.28, 2.55, 16.45], [-6.38, 0.0, 16.45], [-10.21, 5.11, 17.35], [-7.66, -0.0, 17.36], [-7.67, 1.28, 18.27], [-7.68, -1.29, 18.24], [-6.41, -1.31, 19.15], [-1.34, 1.23, 19.11], [-1.37, 2.54, 20.03], [-6.55, -0.02, 20.12], [-7.85, -0.31, 20.71], [-2.56, 2.55, 7.04], [-2.55, 6.39, 7.42], [-2.55, 3.82, 7.43], [-3.83, 6.38, 8.33], [-3.83, 3.83, 8.33], [-3.82, 5.11, 9.24], [-8.95, 2.55, 9.24], [-2.55, 2.55, 10.15], [-2.55, 5.11, 10.15], [-2.55, 6.38, 11.04], [-2.55, 3.83, 11.04], [-3.83, 6.38, 11.94], [-3.83, 3.83, 11.94], [-3.83, 5.11, 12.84], [-8.94, 2.55, 12.84], [-2.55, 2.55, 13.74], [-2.55, 5.11, 13.74], [-2.55, 6.38, 14.65], [-2.55, 3.83, 14.65], [-1.28, 3.83, 15.55], [-3.83, 3.83, 15.55], [-3.83, 5.11, 16.45], [-8.94, 2.55, 16.45], [-2.56, 2.56, 17.34], [-2.55, 5.11, 17.35], [-2.53, 6.39, 18.24], [-2.55, 3.83, 18.26], [-1.29, 3.84, 19.17], [-3.79, 3.84, 19.18], [-3.7, 5.12, 20.09], [-8.88, 2.57, 20.05], [-2.42, 5.39, 20.73], [-5.11, 5.11, 7.04], [-2.55, 1.29, 7.42], [-5.11, 6.38, 7.43], [-3.83, 1.28, 8.33], [-3.83, -1.28, 8.33], [-3.82, -0.0, 9.24], [-1.29, -0.0, 9.24], [-5.11, 5.11, 10.15], [-2.55, 0.0, 10.15], [-2.55, 1.28, 11.04], [-5.11, 6.38, 11.04], [-3.83, 1.28, 11.94], [-3.83, -1.28, 11.94], [-3.83, 0.0, 12.84], [-1.28, 0.0, 12.84], [-5.11, 5.11, 13.74], [-2.55, 0.0, 13.74], [-2.55, 1.28, 14.65], [-5.11, 6.38, 14.65], [-3.83, 6.38, 15.55], [-6.38, 6.38, 15.55], [-3.83, 0.0, 16.45], [-1.28, 0.0, 16.45], [-5.1, 5.1, 17.35], [-2.56, -0.01, 17.34], [-2.58, 1.28, 18.22], [-5.1, 6.36, 18.25], [-3.8, 6.41, 19.14], [-3.83, -1.27, 19.15], [-3.83, 0.01, 20.05], [-1.35, 0.0, 20.0], [-2.57, -0.27, 20.67], [-5.28, 2.56, 40.7], [-4.02, 5.09, 40.97], [-4.01, 5.1, 38.91], [-5.93, 4.45, 38.85], [-3.39, 3.18, 38.86], [-5.28, 2.55, 36.72], [-4.01, 5.1, 36.77], [-4.01, 5.1, 34.68], [-5.92, 4.46, 34.68], [-3.37, 3.19, 34.68], [-5.28, 2.55, 32.58], [-4.01, 5.1, 32.58], [-4.01, 5.1, 30.49], [-5.92, 4.46, 30.49], [-3.37, 3.19, 30.49], [-5.28, 2.55, 28.39], [-4.01, 5.1, 28.39], [-4.04, 5.15, 26.32], [-5.83, 4.07, 26.17], [-3.02, 3.34, 26.3], [-5.1, 2.49, 24.39], [-4.06, 5.41, 24.21], [-4.5, 5.1, 22.1], [-5.98, 4.01, 22.74], [-3.09, 3.58, 22.51], [-4.0, -1.27, 40.7], [-2.74, 1.26, 40.97], [-2.74, 1.27, 38.91], [-4.65, 0.62, 38.85], [-2.12, -0.65, 38.86], [-4.01, -1.28, 36.72], [-2.73, 1.27, 36.77], [-2.73, 1.27, 34.68], [-4.65, 0.63, 34.68], [-2.09, -0.64, 34.68], [-4.01, -1.28, 32.58], [-2.73, 1.27, 32.58], [-2.73, 1.27, 30.49], [-4.65, 0.63, 30.49], [-2.09, -0.64, 30.49], [-4.01, -1.28, 28.39], [-2.73, 1.27, 28.39], [-2.7, 1.25, 26.24], [-4.77, 1.09, 26.41], [-2.61, -0.78, 26.37], [-6.57, 6.02, 24.38], [-2.65, 1.4, 24.12], [-2.6, 1.9, 21.82], [-4.83, 1.66, 21.98], [-2.54, -0.55, 22.07], [-1.45, 3.83, 40.7], [-7.85, 3.81, 40.97], [-7.84, 3.82, 38.91], [-2.1, 5.73, 38.85], [-7.22, 1.9, 38.86], [-1.45, 3.82, 36.72], [-7.84, 3.82, 36.77], [-7.84, 3.83, 34.68], [-2.09, 5.74, 34.68], [-7.2, 1.91, 34.68], [-1.45, 3.83, 32.58], [-7.84, 3.83, 32.58], [-7.84, 3.83, 30.49], [-2.09, 5.74, 30.49], [-7.2, 1.91, 30.49], [-1.45, 3.83, 28.39], [-7.84, 3.83, 28.39], [-7.9, 3.8, 26.28], [-2.28, 6.17, 26.4], [-7.62, 1.73, 26.27], [-1.6, 3.99, 24.39], [-8.22, 3.83, 24.19], [-7.77, 3.28, 21.97], [-2.33, 5.97, 21.99], [-7.44, 1.56, 22.72], [-0.17, 0.0, 40.7], [-6.57, -0.02, 40.97], [-6.56, -0.01, 38.91], [-0.82, 1.9, 38.85], [-5.95, -1.93, 38.86], [-0.18, -0.01, 36.72], [-6.56, -0.01, 36.77], [-6.56, -0.0, 34.68], [-0.82, 1.91, 34.68], [-5.92, -1.92, 34.68], [-0.18, -0.0, 32.58], [-6.56, -0.0, 32.58], [-6.56, -0.0, 30.49], [-0.82, 1.91, 30.49], [-5.92, -1.92, 30.49], [-0.18, -0.0, 28.39], [-6.56, -0.0, 28.39], [-6.51, -0.05, 26.33], [-0.63, 1.45, 26.22], [-5.46, -1.81, 26.44], [-0.26, -0.06, 23.96], [-6.01, -0.19, 24.24], [-6.02, 0.03, 22.26], [-7.98, -0.85, 22.0], [-7.78, 5.82, 22.05]], "largest_force_eV_per_A": 0.156}, "notes_on_the_results": {"warnings": ["BN's bare levels, and so the dipole, are those of its partly filled plane, and may be far from a real surface's. So may the line-up, where the crystals hardly bond.", "In the slab of SrZrO₃, the elements' potentials have shifted from the bulk's by amounts that differ by 0.44 eV, and their mean places its edges."]}, "run_times": ["structure search with the learned potential PET-MAD and D3 (260 atoms): 1,310 s on 16 vCPUs (AMD EPYC).", "r²SCAN+rVV10 potentials and edges of a bulk crystal in our DFT code, 2 runs (2 to 5 atoms): 4 to 5 s each on 16 vCPUs (AMD EPYC).", "HSE06 band edges of a bulk crystal in our DFT code, 2 runs (2 to 5 atoms): 6 to 7 s each on 16 vCPUs (AMD EPYC).", "r²SCAN+rVV10 relaxation of a slab in our DFT code, 6 runs (100 to 260 atoms): 113 to 1,704 s each on 16 vCPUs (Intel Xeon).", "r²SCAN+rVV10 single point of a slab in our DFT code, 5 runs (100 to 260 atoms): 69 to 432 s each on 16 vCPUs (Intel Xeon)."]}